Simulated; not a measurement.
{"formula": "CaTi2O5", "space_group": "Pbam", "property": "orbital make-up of the electronic states", "method": {"name": "r²SCAN, with Löwdin's projections of the states", "program": "our DFT code", "known_error": "In our tests on 61 crystals, our DFT code and VASP agreed within 0.05 eV on a centre and 1 point on a share nine times in ten, but another choice of orbitals often changes a share by 10 to 60% of itself, and typically moves a centre by 0.1 eV, or by 0.3 for an early metal's d and 0.7 for a metal's p."}, "notes": ["Our DFT code projects the states on free atoms' orbitals, made orthogonal by Löwdin's method, and our own script averages over energy, so counts and shares are approximate.", "A shell's centre is the mean energy of the middle 80% of its filled states, over all its element's atoms, and its marks are the means around their 10% and 90% points. Its count includes its share of the bonds, so a formally empty shell has one too.", "What a shell has below the lowest energy that is counted, as in the 2s bands of N, O and F, is left out, so its count can be short.", "Energies are from the valence-band top, and states are counted down to −12 eV. A shell may have gaps between its marks, so its centre is a mean and needn't be a level. Weight in a distant band can pull a mark far out, and the centre too.", "The shares of the highest filled and the lowest empty state are means over any states that are degenerate with them. Those within 0.3 eV can differ, since a flatter band nearby can outweigh that state.", "The rest of the states lies in shells that aren't named, such as most elements' outer s, or in no orbital, as between the atoms. Most metals' empty p shells aren't projected on, so their neighbours' counts and shares take in part of that weight.", "The empty d shell of Ca is projected on for the shares, and not for the counts.", "The d shell of Ca is wide enough to take in part of the neighbours' states, so its weight in the filled states can be too high.", "The remaining notes are on the crystal's structure and ground state.", "In a wide-gap oxide of Ti, V, Nb, Ta, Mo or W, the gap in r²SCAN is typically 0 to 15% below the measured edge of absorption, by our tests."], "structure": {"cell": {"a": 7.559, "b": 8.531, "c": 5.854}, "sites": [["Ca", "4g", 0.1362, 0.3353, 0], ["Ti", "4e", 0, 0, 0.2407], ["Ti", "4h", 0.1152, 0.6424, 0.5], ["O", "4f", 0, 0.5, 0.2871], ["O", "4g", 0.1566, 0.0564, 0], ["O", "4h", 0.1585, 0.0742, 0.5], ["O", "8i", 0.1046, 0.7946, 0.2606]], "relaxed_in": "r²SCAN", "starting_structure": "a guess, made by putting other elements into another crystal's structure, and relaxing or resizing it with learned potentials"}, "values": {"filled_shells": {"Ti 3d": {"electrons_per_atom": 2.0, "centre_eV": -2.93, "lower_mark_eV": -4.0, "upper_mark_eV": -1.1}, "O 2p": {"electrons_per_atom": 5.0, "centre_eV": -2.02, "lower_mark_eV": -3.8, "upper_mark_eV": -0.4}}, "shares_within_0.3_eV_of_the_valence_band_top_percent": {"O 2p": 93, "Ti 3d": 4, "Ca 3d": 1, "the rest": 1}, "shares_within_0.3_eV_of_the_conduction_band_bottom_percent": {"Ti 3d": 83, "O 2p": 13, "Ca 3d": 1, "the rest": 3}, "shares_of_the_highest_filled_state_percent": {"O 2p": 94, "Ti 3d": 4, "Ca 3d": 1, "the rest": 1}, "shares_of_the_lowest_empty_state_percent": {"Ti 3d": 84, "O 2p": 11, "the rest": 5}}, "ground_state": {"method": "r²SCAN", "program": "our DFT code", "energy_above_hull_meV_per_atom": 0, "magnetic_order": "none"}, "run_times": {"this_property": ["Our DFT code, r²SCAN single point with density of states, 2 runs (32 atoms, 60 k-points, 560-point k-mesh for the density of states): 47 to 58 s each on 16 vCPUs (AMD EPYC).", "Of these, the runs added for the analysis of the shells (methods run: r²SCAN) used 15 vCPU-minutes.", "Of these, the runs added for the analysis of the band edges (methods run: r²SCAN) used 13 vCPU-minutes.", "A calculation may also rest on runs that weren't added for it."]}}